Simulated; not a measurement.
{"material": "P6₃mc CdBr₂(0001) [4H polytype] on F-43m BN(110)", "family": "junctions of semiconductors and insulators", "design": {"substrate": "BN F-43m", "film": "CdBr2", "fit": 1}, "method": "One abrupt interface between two stoichiometric slabs in vacuum, at 0 K, with the film strained to the substrate. Indices are on the axes of each space group's standard setting. Each crystal was relaxed beforehand in r²SCAN+rVV10 in VASP. The learned potential PET-MAD ranked its faces and endings, and with D3 chose the arrangement, and but for magnetic metals and some other magnets set the film's thinning and inner displacements and each slab's far face, which DFT holds as they are. r²SCAN+rVV10 in our DFT code (PAW, 480 eV, dipole correction) relaxed up to 6 Å on each side of the interface, and the same atoms of each slab alone, for up to three pairs of endings. The values are those of the pair with the highest work of separation less the cost of its two cuts, which is the potential's less what the bare slabs gain in DFT. Band edges are those of the unstrained bulk crystals in HSE06, plus any spin–orbit shift from r²SCAN in VASP, lined up by the atoms' potentials in each slab's middle, and followed to the interface along any field there.", "check_against_measurements": {"summary": "The valence offsets were compared with published measurements on 103 pairs, whatever face was measured, and the conduction offsets on 40, many of them derived from measured gaps. They were 0.91 and 0.93 eV off (root mean square). Half of the valence offsets were within 0.38 eV, but 19 missed by over 1 eV, and the worst by 3.9 eV. Sorted afterwards, those with a face that is said to be made neutral by a partly filled plane, or with a warning of a field, did no better than predicting no change, and those with a gap of over 6 eV were about 1.2 eV off. The work and the dipole are unchecked. About a fifth of the library was added after this comparison: most of its magnets, ordered alloys and semimetals, every crystal of over 24 atoms, and those with Pr, Nd or a noble gas.", "properties": {"valence offset": {"bar": "missed, with a mean error in a change of 0.92 eV, against a bar of 0.35 and 1.76 for predicting no change", "least_change_taken_as_resolved": "0.95 eV"}, "conduction offset": {"bar": "missed, with a mean error in a change of 0.70 eV, against a bar of 0.35 and 1.42 for predicting no change", "least_change_taken_as_resolved": "0.95 eV"}}}, "known_limit": "Our DFT code often warns that a k-mesh, which is shifted off Γ, lacks the crystal's symmetry. For 107 bulk crystals with that warning, the HSE06 gaps were within 0.1 eV of VASP's. Its effect on the slabs is untested.", "warnings": ["Nothing tests how far the two crystals would react in time, or whether this interface could be grown. Other faces, endings or oxygen contents can give very different values."], "substrate": {"formula": "BN", "space_group": "F-43m", "lattice_lengths_A": [3.611, 3.611, 3.611], "face": "(110)", "cells_in_the_ending": 1, "outer_planes_before_relaxing": "BN, BN at 1.3 Å, BN at 2.6 Å", "on_the_relaxed_bare_face": "each element's outermost atom lies at a depth of 0.0 Å for N and 0.2 Å for B", "hse06_gap_eV": 5.79, "r2scan_rvv10_gap_without_spin_orbit_coupling_eV": 4.96, "spin_orbit_coupling_included": false, "bare_ionisation_energy_eV": 7.94, "bare_electron_affinity_eV": 2.15}, "film": {"formula": "CdBr2", "space_group": "P6_3mc", "lattice_lengths_A": [3.99, 3.99, 12.612], "face": "(0001)", "cells_in_the_ending": 1, "outer_planes_before_relaxing": "Br, Cd at 1.6 Å", "on_the_relaxed_bare_face": "each element's outermost atom lies at a depth of 0.0 Å for Br and 1.6 Å for Cd", "note": "The lattice lengths are the unstrained crystal's, and the bare levels the strained film's.", "hse06_gap_eV": 3.89, "r2scan_rvv10_gap_without_spin_orbit_coupling_eV": 3.42, "spin_orbit_coupling_included": true, "bare_ionisation_energy_eV": 7.82, "bare_electron_affinity_eV": 3.93}, "fit": "4 cells of CdBr₂(0001) on 6 of BN(110), with [1-100] along [001], in 55.3 Å² and 180 atoms; the film is strained by +4.5% and −4.0% in the plane and +0.3% along its normal", "values": {"valence_offset_eV": -0.05, "conduction_offset_eV": -1.95, "work_of_separation_J_per_m2": 0.31, "shortest_distance_across_A": 3.24, "interface_dipole_eV": -0.17, "alignment": "between types I and II, as the two valence edges are nearly level"}, "standard_errors": {}, "definitions": {"valence_offset_eV": "The film's valence edge less the substrate's.", "conduction_offset_eV": "The film's conduction edge less the substrate's.", "work_of_separation_J_per_m2": "The energy to part the interface into two relaxed slabs, with the film still strained.", "shortest_distance_across_A": "The shortest distance between an atom of the substrate and one of the film.", "interface_dipole_eV": "How far joining raises the film's levels against the substrate's, from where a common vacuum level puts them."}, "search": ["the learned potential PET-MAD, with D3's dispersion, relaxed 32 placings, and has a work of separation of 0.31 J/m² for this one", "BN ends, before relaxing and in one cell of its face, in BN, BN at 1.3 Å, BN at 2.6 Å", "CdBr₂ ends, before relaxing and in one cell of its face, in Br, Cd at 1.6 Å", "this CdBr₂ is the 4H polytype, with four planes of anions to a repeat"], "other_endings": [], "bonding": "shortest distance across 3.24 Å (Br–B, the film's atom first); contacts within 1.17 times their covalent radii and 0.7 Å of both atoms' shortest: none", "structure": {"cell_A": [[0.0, 7.221, 0.0], [-7.659, 0.0, 0.0], [0.0, 0.0, 51.2]], "symbols": "B N B N B N B N B N B N B N B N B N B N B N B N B N B N B N B N B N B N B N B N B N B N B N B N B N B N B N B N B N B N B N B N B N B N B N B N B N B N B N B N B N B N B N B N B N B N B N B N B N B N B N B N B N B N B N B N B N B N B N B N B N B N B N B N B N B N Br Cd Br Br Cd Br Br Cd Br Br Cd Br Br Cd Br Br Cd Br Br Cd Br Br Cd Br Br Cd Br Br Cd Br Br Cd Br Br Cd Br Br Cd Br Br Cd Br Br Cd Br Br Cd Br", "substrate_atoms": 132, "positions_from_the_learned_potential_A": [[-5.11, 3.42, 7.05], [-3.83, 2.76, 6.83], [-3.83, 1.8, 8.06], [-5.11, 0.92, 8.08], [-5.11, 7.22, 9.4], [-3.83, 2.71, 9.38], [-3.83, 1.81, 10.65], [-5.11, 0.9, 10.65], [-5.11, 3.61, 11.93], [-3.83, 2.71, 11.93], [-3.83, 1.81, 13.2], [-5.11, 0.9, 13.2], [-5.11, 0.0, 14.48], [-3.83, 2.71, 14.48], [-3.83, 1.81, 15.76], [-5.11, 0.9, 15.76], [-5.11, 7.22, 17.01], [-3.83, 2.71, 17.03], [-3.83, 1.8, 18.35], [-5.11, 0.92, 18.33], [-5.11, 7.03, 19.35], [-3.83, 2.77, 19.57], [-5.11, 7.03, 7.05], [-3.83, 6.38, 6.83], [-3.83, 5.41, 8.06], [-5.11, 4.53, 8.08], [-5.11, 3.61, 9.4], [-3.83, 6.32, 9.38], [-3.83, 5.42, 10.65], [-5.11, 4.51, 10.65], [-5.11, 7.22, 11.93], [-3.83, 6.32, 11.93], [-3.83, 5.42, 13.2], [-5.11, 4.51, 13.2], [-5.11, 3.61, 14.48], [-3.83, 6.32, 14.48], [-3.83, 5.42, 15.76], [-5.11, 4.51, 15.76], [-5.11, 3.61, 17.01], [-3.83, 6.32, 17.02], [-3.83, 5.41, 18.35], [-5.11, 4.53, 18.33], [-5.11, 3.42, 19.36], [-3.83, 6.37, 19.57], [-2.55, 3.42, 7.05], [-1.28, 2.76, 6.83], [-1.28, 1.8, 8.06], [-2.55, 0.92, 8.08], [-2.55, 7.22, 9.4], [-1.28, 2.71, 9.38], [-1.28, 1.81, 10.65], [-2.55, 0.9, 10.65], [-2.55, 3.61, 11.93], [-1.28, 2.71, 11.93], [-1.28, 1.81, 13.2], [-2.55, 0.9, 13.2], [-2.55, 0.0, 14.48], [-1.28, 2.71, 14.48], [-1.28, 1.81, 15.76], [-2.55, 0.9, 15.76], [-2.55, 7.22, 17.01], [-1.28, 2.71, 17.02], [-1.28, 1.8, 18.35], [-2.56, 0.92, 18.33], [-2.55, 7.03, 19.35], [-1.28, 2.76, 19.57], [-2.55, 7.03, 7.05], [-1.28, 6.38, 6.83], [-1.28, 5.41, 8.06], [-2.55, 4.53, 8.08], [-2.55, 3.61, 9.4], [-1.28, 6.32, 9.38], [-1.28, 5.42, 10.65], [-2.55, 4.51, 10.65], [-2.55, 7.22, 11.93], [-1.28, 6.32, 11.93], [-1.28, 5.42, 13.2], [-2.55, 4.51, 13.2], [-2.55, 3.61, 14.48], [-1.28, 6.32, 14.48], [-1.28, 5.42, 15.76], [-2.55, 4.51, 15.76], [-2.55, 3.61, 17.01], [-1.28, 6.32, 17.03], [-1.28, 5.41, 18.35], [-2.55, 4.53, 18.34], [-2.55, 3.42, 19.36], [-1.28, 6.38, 19.57], [-0.0, 3.42, 7.05], [-6.38, 2.76, 6.83], [-6.38, 1.8, 8.06], [-0.0, 0.92, 8.08], [-7.66, 7.22, 9.4], [-6.38, 2.71, 9.38], [-6.38, 1.81, 10.65], [-7.66, 0.9, 10.65], [0.0, 3.61, 11.93], [-6.38, 2.71, 11.93], [-6.38, 1.81, 13.2], [-7.66, 0.9, 13.2], [-7.66, 0.0, 14.48], [-6.38, 2.71, 14.48], [-6.38, 1.81, 15.76], [0.0, 0.9, 15.76], [-0.0, 7.22, 17.01], [-6.38, 2.71, 17.02], [-6.38, 1.8, 18.34], [-0.0, 0.92, 18.33], [-0.0, 7.04, 19.36], [-6.38, 2.76, 19.57], [-0.0, 7.03, 7.05], [-6.38, 6.38, 6.83], [-6.38, 5.41, 8.06], [-0.0, 4.53, 8.08], [-7.66, 3.61, 9.4], [-6.38, 6.32, 9.38], [-6.38, 5.42, 10.65], [-7.66, 4.51, 10.65], [0.0, 7.22, 11.93], [-6.38, 6.32, 11.93], [-6.38, 5.42, 13.2], [-7.66, 4.51, 13.2], [-7.66, 3.61, 14.48], [-6.38, 6.32, 14.48], [-6.38, 5.42, 15.76], [0.0, 4.51, 15.76], [-0.0, 3.61, 17.01], [-6.38, 6.32, 17.03], [-6.38, 5.41, 18.35], [-0.0, 4.53, 18.33], [-0.0, 3.42, 19.35], [-6.38, 6.38, 19.57], [-7.66, 3.06, 44.37], [-1.91, 1.85, 42.8], [-7.66, 0.64, 41.24], [-1.92, 1.98, 38.1], [-0.0, 3.17, 36.53], [-0.0, 0.77, 34.96], [-0.0, 3.15, 31.78], [-1.92, 1.95, 30.21], [-0.0, 0.74, 28.64], [-1.9, 2.07, 25.49], [-0.0, 3.28, 23.9], [-0.0, 0.88, 22.36], [-3.83, 3.06, 44.37], [-5.74, 1.85, 42.8], [-3.83, 0.64, 41.24], [-5.74, 1.98, 38.1], [-3.83, 3.17, 36.53], [-3.83, 0.77, 34.96], [-3.83, 3.15, 31.78], [-5.75, 1.95, 30.21], [-3.83, 0.74, 28.64], [-5.76, 2.07, 25.49], [-3.83, 3.29, 23.98], [-3.83, 0.91, 22.41], [-1.91, 6.67, 44.37], [-3.83, 5.46, 42.8], [-1.91, 4.25, 41.24], [-3.83, 5.59, 38.1], [-1.92, 6.78, 36.53], [-1.92, 4.38, 34.96], [-1.92, 6.76, 31.78], [-3.83, 5.56, 30.21], [-1.92, 4.36, 28.64], [-3.83, 5.7, 25.51], [-1.92, 6.9, 23.94], [-1.94, 4.5, 22.38], [-5.74, 6.67, 44.37], [-7.66, 5.46, 42.8], [-5.74, 4.25, 41.24], [-0.0, 5.59, 38.1], [-5.74, 6.78, 36.53], [-5.74, 4.38, 34.96], [-5.75, 6.76, 31.78], [-0.0, 5.56, 30.21], [-5.75, 4.36, 28.64], [-0.0, 5.67, 25.48], [-5.75, 6.9, 23.94], [-5.72, 4.5, 22.38]], "relaxed_positions_A": [[-5.11, 3.42, 7.05], [-3.83, 2.76, 6.83], [-3.83, 1.8, 8.06], [-5.11, 0.92, 8.08], [-5.11, 7.22, 9.4], [-3.83, 2.71, 9.38], [-3.83, 1.81, 10.65], [-5.11, 0.9, 10.65], [-5.11, 3.61, 11.93], [-3.83, 2.71, 11.93], [-3.83, 1.81, 13.2], [-5.11, 0.9, 13.2], [-5.11, 0.0, 14.48], [-3.83, 2.71, 14.48], [-3.83, 1.81, 15.76], [-5.11, 0.9, 15.76], [-5.11, 7.21, 17.02], [-3.83, 2.7, 17.03], [-3.83, 1.8, 18.36], [-5.11, 0.92, 18.34], [-5.11, 7.03, 19.36], [-3.83, 2.76, 19.58], [-5.11, 7.03, 7.05], [-3.83, 6.38, 6.83], [-3.83, 5.41, 8.06], [-5.11, 4.53, 8.08], [-5.11, 3.61, 9.4], [-3.83, 6.32, 9.38], [-3.83, 5.42, 10.65], [-5.11, 4.51, 10.65], [-5.11, 7.22, 11.93], [-3.83, 6.32, 11.93], [-3.83, 5.42, 13.2], [-5.11, 4.51, 13.2], [-5.11, 3.61, 14.48], [-3.83, 6.32, 14.48], [-3.83, 5.42, 15.76], [-5.11, 4.51, 15.76], [-5.11, 3.6, 17.02], [-3.83, 6.31, 17.02], [-3.83, 5.4, 18.36], [-5.11, 4.53, 18.34], [-5.11, 3.43, 19.37], [-3.83, 6.36, 19.57], [-2.55, 3.42, 7.05], [-1.28, 2.76, 6.83], [-1.28, 1.8, 8.06], [-2.55, 0.92, 8.08], [-2.55, 7.22, 9.4], [-1.28, 2.71, 9.38], [-1.28, 1.81, 10.65], [-2.55, 0.9, 10.65], [-2.55, 3.61, 11.93], [-1.28, 2.71, 11.93], [-1.28, 1.81, 13.2], [-2.55, 0.9, 13.2], [-2.55, 0.0, 14.48], [-1.28, 2.71, 14.48], [-1.28, 1.81, 15.76], [-2.55, 0.9, 15.76], [-2.55, 7.21, 17.02], [-1.28, 2.7, 17.03], [-1.28, 1.79, 18.36], [-2.56, 0.92, 18.34], [-2.56, 7.03, 19.37], [-1.28, 2.76, 19.57], [-2.55, 7.03, 7.05], [-1.28, 6.38, 6.83], [-1.28, 5.41, 8.06], [-2.55, 4.53, 8.08], [-2.55, 3.61, 9.4], [-1.28, 6.32, 9.38], [-1.28, 5.42, 10.65], [-2.55, 4.51, 10.65], [-2.55, 7.22, 11.93], [-1.28, 6.32, 11.93], [-1.28, 5.42, 13.2], [-2.55, 4.51, 13.2], [-2.55, 3.61, 14.48], [-1.28, 6.32, 14.48], [-1.28, 5.42, 15.76], [-2.55, 4.51, 15.76], [-2.55, 3.6, 17.02], [-1.28, 6.31, 17.03], [-1.28, 5.4, 18.36], [-2.55, 4.53, 18.33], [-2.56, 3.43, 19.37], [-1.28, 6.37, 19.57], [-0.0, 3.42, 7.05], [-6.38, 2.76, 6.83], [-6.38, 1.8, 8.06], [-0.0, 0.92, 8.08], [-7.66, 7.22, 9.4], [-6.38, 2.71, 9.38], [-6.38, 1.81, 10.65], [-7.66, 0.9, 10.65], [0.0, 3.61, 11.93], [-6.38, 2.71, 11.93], [-6.38, 1.81, 13.2], [-7.66, 0.9, 13.2], [-7.66, 0.0, 14.48], [-6.38, 2.71, 14.48], [-6.38, 1.81, 15.76], [0.0, 0.9, 15.76], [-0.0, 7.21, 17.02], [-6.38, 2.7, 17.03], [-6.39, 1.79, 18.36], [-0.0, 0.92, 18.33], [-0.0, 7.04, 19.37], [-6.39, 2.76, 19.57], [-0.0, 7.03, 7.05], [-6.38, 6.38, 6.83], [-6.38, 5.41, 8.06], [-0.0, 4.53, 8.08], [-7.66, 3.61, 9.4], [-6.38, 6.32, 9.38], [-6.38, 5.42, 10.65], [-7.66, 4.51, 10.65], [0.0, 7.22, 11.93], [-6.38, 6.32, 11.93], [-6.38, 5.42, 13.2], [-7.66, 4.51, 13.2], [-7.66, 3.61, 14.48], [-6.38, 6.32, 14.48], [-6.38, 5.42, 15.76], [0.0, 4.51, 15.76], [0.0, 3.6, 17.02], [-6.38, 6.32, 17.03], [-6.38, 5.4, 18.36], [-0.0, 4.53, 18.34], [-0.0, 3.42, 19.36], [-6.38, 6.37, 19.57], [-7.66, 3.05, 44.42], [-1.91, 1.85, 42.85], [-7.66, 0.64, 41.29], [-1.92, 1.97, 38.16], [-0.0, 3.17, 36.58], [-0.0, 0.77, 35.01], [-0.0, 3.15, 31.83], [-1.92, 1.95, 30.26], [-0.0, 0.74, 28.69], [-1.91, 2.07, 25.56], [0.0, 3.29, 23.97], [0.0, 0.91, 22.43], [-3.83, 3.05, 44.42], [-5.74, 1.85, 42.85], [-3.83, 0.64, 41.29], [-5.74, 1.97, 38.16], [-3.83, 3.17, 36.58], [-3.83, 0.77, 35.01], [-3.83, 3.15, 31.83], [-5.75, 1.95, 30.26], [-3.83, 0.74, 28.69], [-5.75, 2.07, 25.56], [-3.83, 3.3, 24.03], [-3.83, 0.93, 22.46], [-1.91, 6.66, 44.42], [-3.83, 5.46, 42.85], [-1.91, 4.25, 41.29], [-3.83, 5.58, 38.16], [-1.92, 6.78, 36.58], [-1.91, 4.38, 35.01], [-1.92, 6.76, 31.83], [-3.83, 5.56, 30.26], [-1.92, 4.35, 28.69], [-3.83, 5.7, 25.57], [-1.92, 6.91, 24.0], [-1.93, 4.52, 22.45], [-5.74, 6.66, 44.42], [-7.66, 5.46, 42.85], [-5.74, 4.25, 41.29], [-0.0, 5.58, 38.16], [-5.74, 6.78, 36.58], [-5.74, 4.38, 35.01], [-5.75, 6.76, 31.83], [-0.0, 5.56, 30.26], [-5.75, 4.35, 28.69], [-0.0, 5.68, 25.54], [-5.74, 6.91, 24.0], [-5.72, 4.52, 22.45]], "largest_force_eV_per_A": 0.103}, "run_times": ["structure search with the learned potential PET-MAD and D3 (180 atoms): 610 s on 16 vCPUs (Intel Xeon).", "r²SCAN+rVV10 potentials and edges of a bulk crystal in our DFT code, 2 runs (2 to 6 atoms): 5 s each on 16 vCPUs (AMD EPYC).", "HSE06 band edges of a bulk crystal in our DFT code, 2 runs (2 to 6 atoms): 6 to 9 s each on 16 vCPUs (AMD EPYC).", "r²SCAN+rVV10 relaxation of a slab in our DFT code, 3 runs (48 to 180 atoms): 29 to 332 s each on 16 vCPUs (AMD EPYC, Intel Xeon).", "r²SCAN+rVV10 single point of a slab in our DFT code, 3 runs (48 to 180 atoms): 40 to 284 s each on 16 vCPUs (AMD EPYC)."]}